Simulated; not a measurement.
{"property": "energy of slip along a plane", "host": "InAs", "host_structure": "zinc-blende", "slip": "slip by 1/6[1 1 -2] on (1 1 1), in the glide set, beside an intrinsic fault, as in twinning", "series": ["The slip by 1/6[1 1 -2] on (1 1 1), in the glide set, beside an intrinsic fault, as in twinning in zinc-blende crystals", "Slip in zinc-blende InAs"], "definition": "It's the generalised stacking-fault energy: the excess over the perfect crystal, for each unit of area, as the crystal above a plane slips on that below. Its highest value is the unstable fault energy, and isn't a dislocation's Peierls barrier. On the straight path the atoms and the cell relax only along the normal. No atom relaxes along the vector, and the plane keeps its smallest cell, so a lower route may exist.", "method": "r²SCAN, with plane waves and PAW, in a leaning periodic cell of 12 atoms with no vacuum, and one slip plane in its 21 Å. The learned potential PET-MAD mapped 99 shifts, up to 0.9 Å to either side of the straight path. It found no route over 4% lower, and r²SCAN's top fell by under 2% when it was shaken and freed sideways. The plane waves faded out smoothly about a cutoff of 390 eV, with Gaussian smearing of 0.05 eV, and energies are taken to zero width. It was relaxed on 6×6×1 (generalised) k-points, and its energy is on 11×11×1 (generalised). The DFT code's search for lower electronic states ran on each final structure, and included magnetic ones. HSE06, PBEsol and LDA repeated the highest points and the end as single points on r²SCAN's structures, at 300, 300 and 300 eV. The structures were scaled by 0.996 for PBEsol and 0.986 for LDA, which brings the pure host to that functional's own volume. HSE06 took the coarser mesh, and its energies add r²SCAN's change from that to the finer one. There is no spin–orbit coupling, and no vibration or temperature. Neighbours are listed out to 3.23 Å, or to 1.22 times the nearest one's distance if that is more.", "known_errors": "The energy of slip hasn't been checked against measurements. Cells half as long again moved six curves' tops by 0.3% on average. A search on a wider grid, with about four times the points, found no lower unbroken path for any of 20 curves drawn at random.", "doubts": ["Some of these results are doubtful; see the notes after them."], "geometry_r2SCAN": {"vector_in_the_printed_cells_ang": [2.16, 1.247, 0.0], "its_length_ang": 2.494, "gap_between_the_atomic_planes_ang": 0.882}, "straight_path": {"highest_energy_mJ_per_m2": {"r2SCAN": 1057, "HSE06": 1067, "PBEsol": 1045, "LDA": 1109}, "its_share_of_the_vector": 0.5, "steepest_slope_r2SCAN_GPa": 13.5, "curve_r2SCAN": {"share_of_the_vector": [0.0, 0.1, 0.2, 0.3, 0.4, 0.5, 0.6, 0.7, 0.8, 0.9, 1.0], "energy_mJ_per_m2": [197, 522, 814, 997, 1057, 994, 808, 517, 194], "restoring_stress_GPa": [0.0, 11.63, 13.2, 9.74, 4.84, -0.06, -4.95, -9.78, -13.15, -11.54, 0.0], "expansion_along_the_normal_ang": [0.02, 0.06, 0.15, 0.23, 0.3, 0.31, 0.29, 0.23, 0.14, 0.06, 0.02], "gap_on_the_mesh_eV": [1.07, 0.78, 0.38, 0.12, 0.02, 0.05, 0.07, 0.18, 0.44, 0.82, 1.09], "shortest_distance_across_the_plane_ang": ["As–In 2.64", "As–In 2.56", "As–In 2.52", "As–In 2.50", "As–In 2.50", "As–In 2.50", "As–In 2.50", "As–In 2.50", "As–In 2.52", "As–In 2.56", "As–In 2.65"]}, "at_the_highest_point_r2SCAN": {"on_the_coarser_mesh_mJ_per_m2": 1053, "nearest_inequivalent_atoms": [{"element": "As", "height_ang": -4.12, "neighbours_ang": "3 In at 2.645, 1 In at 2.650", "bader_charge_e": -0.84}, {"element": "In", "height_ang": -3.24, "neighbours_ang": "1 As at 2.611, 3 As at 2.645", "bader_charge_e": 0.88}, {"element": "As", "height_ang": -0.63, "neighbours_ang": "2 In at 2.497, 1 In at 2.611", "bader_charge_e": -0.87}, {"element": "In", "height_ang": 0.63, "neighbours_ang": "2 As at 2.497, 1 As at 2.617", "bader_charge_e": 0.82}, {"element": "As", "height_ang": 3.24, "neighbours_ang": "1 In at 2.617, 3 In at 2.646", "bader_charge_e": -0.84}, {"element": "In", "height_ang": 4.13, "neighbours_ang": "1 As at 2.637, 3 As at 2.646", "bader_charge_e": 0.85}], "cell_ang": [[4.32, 0.0, 0.0], [2.16, 3.741, 0.0], [-1.08, 1.871, 21.477]], "atoms_ang": ["In 2.160 1.247 0.365", "As 2.160 1.247 3.004", "In 4.320 2.494 3.897", "As 4.320 2.494 6.547", "In 2.160 1.247 7.429", "As 2.160 1.247 10.041", "In 1.080 3.118 11.293", "As 1.080 3.118 13.909", "In 3.240 4.365 14.792", "As 3.240 4.365 17.429", "In 3.240 1.871 18.318", "As 3.240 1.871 20.956"]}}, "energy_at_the_straight_path's_end_mJ_per_m2": {"PBEsol": 33.4, "LDA": 36.5}, "perfect_crystal_r2SCAN": {"space_group": "F-43m (216)", "unstrained_cell_to_which_the_indices_refer": {"a_ang": 6.109, "b_ang": 6.109, "c_ang": 6.109, "alpha": 90.0, "beta": 90.0, "gamma": 90.0}, "bulk_modulus_at_fixed_shape_and_sites_GPa": 57, "unstrained_gap_eV": 0.09, "atoms": [{"element": "In", "neighbours_ang": "4 As at 2.645", "bader_charge_e": 0.84}, {"element": "As", "neighbours_ang": "4 In at 2.645", "bader_charge_e": -0.84}]}, "notes_on_the_results": {"doubts": ["In HSE06 the DFT code warned of gap_may_close. That is a numerical caution on a cell with little or no gap, and not a finding."]}, "run_times": ["r²SCAN relaxation of the perfect crystal, in the DFT code (2 atoms): 10 s on 8 vCPUs (AMD EPYC).", "a search of paths of slip on the learned potential PET-MAD (8 atoms): 17 s on 16 vCPUs (AMD EPYC).", "r²SCAN single points of the perfect crystal, in the DFT code (12 atoms): 43 s on 8 vCPUs (Intel Xeon).", "r²SCAN relaxations and single points along a slip, in the DFT code, 2 runs (12 atoms): 99 to 1,955 s each on 16 vCPUs (AMD EPYC 9755, Intel Xeon).", "HSE06 single points on r²SCAN's structures, in the DFT code (12 atoms): 153 s on 16 vCPUs (AMD EPYC).", "PBEsol search for the perfect crystal's volume, in the DFT code (2 atoms): 4 s on 8 vCPUs (AMD EPYC).", "PBEsol single points on r²SCAN's structures, in the DFT code (12 atoms): 96 s on 16 vCPUs (Intel Xeon).", "LDA search for the perfect crystal's volume, in the DFT code (2 atoms): 4 s on 8 vCPUs (AMD EPYC).", "LDA single points on r²SCAN's structures, in the DFT code (12 atoms): 43 s on 16 vCPUs (AMD EPYC)."]}